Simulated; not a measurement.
{"series": "Grain boundaries in WC (WC type): twins by 180° on planes through [1-100]", "what_changes": "twice the plane's angle to (0001)", "about": "These values are gathered from the members' own records, and the series may have further members that aren't given here. A pair of members is compared in the methods that have both. The methods disagree on it if two put it in opposite orders, each by more than any stated margin, and it's otherwise too close to tell if one is within that margin. Signs are counted likewise. A percentage is null where the mean size is within the margin. Agreement between methods doesn't show that they're right.", "quantities": [{"quantity": "the boundary's energy, in J/m²", "methods_and_checks": ["DFT at 0 K in the DFT code, on the lowest form that a search with potentials found, but for any that was set aside. r²SCAN relaxed it, and PBEsol and RPBE are single points, scaled to their own bulk volumes. The boundary has the crystal's own composition. The parted faces keep the boundary's repeat, with no larger reconstruction, and may keep part of the boundary. A larger repeat or a further search may find a weaker cut. Our energies of conducting compounds' boundaries have no lab check, as we found no usable measurement."], "members": [{"member": "43°, (11-25) twin boundary", "r²SCAN": 3.924, "PBEsol": 3.976, "RPBE": 3.615}, {"member": "52°, (11-24) twin boundary", "note": "Few or none of the search's random starts led straight to this form, so a lower one may well exist.", "r²SCAN": 3.775, "PBEsol": 3.636, "RPBE": 3.445}, {"member": "66°, (11-23) twin boundary", "r²SCAN": 4.073, "PBEsol": 4.058, "RPBE": 3.737}, {"member": "89°, (11-22) twin boundary", "r²SCAN": 3.579, "PBEsol": 3.556, "RPBE": 3.337}, {"member": "105°, (22-43) twin boundary", "r²SCAN": 4.278, "PBEsol": 4.304, "RPBE": 3.921}, {"member": "126°, (11-21) twin boundary", "r²SCAN": 2.801, "PBEsol": 2.684, "RPBE": 2.52}, {"member": "142°, (33-62) twin boundary", "r²SCAN": 4.068, "PBEsol": 4.129, "RPBE": 3.742}, {"member": "151°, (22-41) twin boundary", "r²SCAN": 4.178, "PBEsol": 4.205, "RPBE": 3.84}, {"member": "161°, (33-61) twin boundary", "r²SCAN": 4.331, "PBEsol": 4.407, "RPBE": 3.968}, {"member": "180°, (11-20) twin boundary", "r²SCAN": 2.794, "PBEsol": 2.752, "RPBE": 2.536}], "agreement": {"margin": 0.02, "all methods": {"on_each_member's_sign": {"agree": 10, "disagree": 0}, "on_each_pair's_order": {"agree": 43, "disagree": 0, "too_close_to_tell": 2}}, "PBEsol against r²SCAN": {"on_each_member's_sign": {"agree": 10, "disagree": 0}, "on_each_pair's_order": {"agree": 43, "disagree": 0, "too_close_to_tell": 2}, "mean_difference": -0.0094, "mean_absolute_difference_as_percent_of_the_mean_size": 1.5, "mean_absolute_difference_in_changes_between_members_as_percent_of_their_mean_size": 13.6}, "RPBE against r²SCAN": {"on_each_member's_sign": {"agree": 10, "disagree": 0}, "on_each_pair's_order": {"agree": 43, "disagree": 0, "too_close_to_tell": 2}, "mean_difference": -0.314, "mean_absolute_difference_as_percent_of_the_mean_size": 8.3, "mean_absolute_difference_in_changes_between_members_as_percent_of_their_mean_size": 7.6}}}, {"quantity": "the work of separation, in J/m²", "methods_and_checks": ["DFT at 0 K in the DFT code, on the lowest form that a search with potentials found, but for any that was set aside. r²SCAN relaxed it, and PBEsol and RPBE are single points, scaled to their own bulk volumes. The boundary has the crystal's own composition. The parted faces keep the boundary's repeat, with no larger reconstruction, and may keep part of the boundary. A larger repeat or a further search may find a weaker cut. Our energies of conducting compounds' boundaries have no lab check, as we found no usable measurement."], "members": [{"member": "43°, (11-25) twin boundary", "r²SCAN": 5.22, "PBEsol": 5.74, "RPBE": 4.45}, {"member": "52°, (11-24) twin boundary", "note": "Few or none of the search's random starts led straight to this form, so a lower one may well exist.", "r²SCAN": 5.13, "PBEsol": 5.85, "RPBE": 4.39}, {"member": "66°, (11-23) twin boundary", "r²SCAN": 4.98, "PBEsol": 5.44, "RPBE": 4.23}, {"member": "89°, (11-22) twin boundary", "r²SCAN": 4.94, "PBEsol": 5.37, "RPBE": 4.16}, {"member": "105°, (22-43) twin boundary", "r²SCAN": 4.44, "PBEsol": 4.78, "RPBE": 3.73}, {"member": "126°, (11-21) twin boundary", "r²SCAN": 6.26, "PBEsol": 6.74, "RPBE": 5.45}, {"member": "142°, (33-62) twin boundary", "r²SCAN": 4.62, "PBEsol": 4.9, "RPBE": 3.86}, {"member": "151°, (22-41) twin boundary", "r²SCAN": 4.48, "PBEsol": 4.81, "RPBE": 3.73}, {"member": "161°, (33-61) twin boundary", "r²SCAN": 4.2, "PBEsol": 4.49, "RPBE": 3.51}, {"member": "180°, (11-20) twin boundary", "r²SCAN": 5.26, "PBEsol": 5.6, "RPBE": 4.49}], "agreement": {"margin": 0.04, "all methods": {"on_each_member's_sign": {"agree": 10, "disagree": 0}, "on_each_pair's_order": {"agree": 40, "disagree": 2, "too_close_to_tell": 3}}, "PBEsol against r²SCAN": {"on_each_member's_sign": {"agree": 10, "disagree": 0}, "on_each_pair's_order": {"agree": 40, "disagree": 2, "too_close_to_tell": 3}, "mean_difference": 0.419, "mean_absolute_difference_as_percent_of_the_mean_size": 8.5, "mean_absolute_difference_in_changes_between_members_as_percent_of_their_mean_size": 22.9}, "RPBE against r²SCAN": {"on_each_member's_sign": {"agree": 10, "disagree": 0}, "on_each_pair's_order": {"agree": 42, "disagree": 0, "too_close_to_tell": 3}, "mean_difference": -0.753, "mean_absolute_difference_as_percent_of_the_mean_size": 15.2, "mean_absolute_difference_in_changes_between_members_as_percent_of_their_mean_size": 6.1}}}, {"quantity": "the excess volume, in Å³/Å²", "methods_and_checks": ["DFT at 0 K in the DFT code, on the lowest form that a search with potentials found, but for any that was set aside. r²SCAN relaxed it, and PBEsol and RPBE are single points, scaled to their own bulk volumes. The boundary has the crystal's own composition. The parted faces keep the boundary's repeat, with no larger reconstruction, and may keep part of the boundary. A larger repeat or a further search may find a weaker cut. Our energies of conducting compounds' boundaries have no lab check, as we found no usable measurement."], "members": [{"member": "43°, (11-25) twin boundary", "r²SCAN": 0.22}, {"member": "52°, (11-24) twin boundary", "note": "Few or none of the search's random starts led straight to this form, so a lower one may well exist.", "r²SCAN": 0.11}, {"member": "66°, (11-23) twin boundary", "r²SCAN": 0.26}, {"member": "89°, (11-22) twin boundary", "r²SCAN": 0.13}, {"member": "105°, (22-43) twin boundary", "r²SCAN": 0.37}, {"member": "126°, (11-21) twin boundary", "r²SCAN": 0.16}, {"member": "142°, (33-62) twin boundary", "r²SCAN": 0.29}, {"member": "151°, (22-41) twin boundary", "r²SCAN": 0.27}, {"member": "161°, (33-61) twin boundary", "r²SCAN": 0.39}, {"member": "180°, (11-20) twin boundary", "r²SCAN": 0.08}]}]}